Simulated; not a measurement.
{"material": "Pnnm PtGe₂(110) on Pca2₁ ZrO₂(110)", "family": "metals on semiconductors and insulators", "design": {"substrate": "ZrO2 Pca2_1", "film": "PtGe2", "fit": 1}, "method": "One abrupt interface between two stoichiometric slabs in vacuum, at 0 K, with the film strained to the substrate. Indices are on the axes of each space group's standard setting. Each crystal was relaxed beforehand in r²SCAN+rVV10 in VASP. The learned potential PET-MAD ranked its faces and endings, and with D3 chose the arrangement, and but for magnetic metals and some other magnets set the film's thinning and inner displacements and each slab's far face, which DFT holds as they are. r²SCAN+rVV10 in our DFT code (PAW, 480 eV, dipole correction) relaxed up to 6 Å on each side of the interface, and the same atoms of each slab alone, for up to three pairs of endings. The values are those of the pair with the highest work of separation less the cost of its two cuts, which is the potential's less what the bare slabs gain in DFT. Band edges are those of the unstrained bulk crystals in HSE06, plus any spin–orbit shift from r²SCAN in VASP, lined up by the atoms' potentials in each slab's middle, and followed to the interface along any field there.", "check_against_measurements": {"summary": "The barriers were compared with published measurements on 249 pairs, whatever face was measured and with a pair's two barriers related by its measured gap, and were 0.45 eV off for electrons and 0.53 for holes (root mean square), with the largest misses on wide gaps. Their differences between two substrates under one metal beat predicting none, though for electrons only narrowly without the gaps of over 5 eV, but those between two metals on one substrate didn't: they were 0.44 eV off against 0.38, though 70% of those measured at 0.2 eV or more had the right sign. The works were compared with those of 62 pairs, mostly from liquid drops on ceramics or glass and then raised by 28% (the median by which the solid metals' calculated surface energies exceed their liquids' measured surface tensions), and were 0.76 J/m² too high on average, most of all on nitrides, SiC and diamond, and their differences were worse than predicting none (1.04 against 0.54 J/m²). The dipole is unchecked. Where two metals' barriers were calculated to differ by 0.65 eV or more, the measured difference was typically a third of that, so a ranking of metals is the calculation's, and may not hold in real contacts. The 25 electron barriers that were calculated at 0.6 eV or less, with 1.5 eV or more for holes, were 0.5 eV too low on average. About a fifth of the library was added after this comparison: most of its magnets, ordered alloys and semimetals, every crystal of over 24 atoms, and those with Pr, Nd or a noble gas. Eleven electron barriers with those metals, seven of them Cr's, were then 0.77 eV off, or 0.43 without Cr on BN, which was 2.2 eV too low. Three more were stopped unfinished.", "properties": {"electron barrier": {"bar": "missed, with an error in a change of substrate of 0.63 eV, against a bar of 0.40 and 1.31 for predicting no change", "least_change_taken_as_resolved": "0.65 eV"}, "hole barrier": {"bar": "missed, with an error in a change of substrate of 0.80 eV, against a bar of 0.40 and 1.71 for predicting no change", "least_change_taken_as_resolved": "0.8 eV"}}, "failed": {"a barrier's change between two metals on one substrate": "an error of 0.44 eV, against a bar of 0.40 and 0.38 for predicting no change", "work of separation": "an error in a change of 1.04 J/m², against a bar of 0.45 and 0.54 for predicting no change"}}, "known_limit": "Against measurements of liquid metals on crystals with a gap, this method's works of separation did worse than predicting no change. They are those of ideal, clean faces, and can be many times the measured ones, above all on diamond, SiC and nitrides.", "warnings": ["Nothing tests how far the two crystals would react in time, or whether this interface could be grown. Other faces, endings or oxygen contents can give very different values."], "caution": "Some of these results are doubtful; see the notes after them.", "substrate": {"formula": "ZrO2", "space_group": "Pca2_1", "lattice_lengths_A": [5.272, 5.064, 5.085], "face": "(110)", "cells_in_the_ending": 1, "outer_planes_before_relaxing": "ZrO₃, Zr at 0.4 Å, O at 0.9 Å, O at 1.3 Å", "on_the_relaxed_bare_face": "each element's outermost atom lies at a depth of 0.0 Å for O and 0.4 Å for Zr", "hse06_gap_eV": 5.5, "r2scan_rvv10_gap_without_spin_orbit_coupling_eV": 4.39, "spin_orbit_coupling_included": true, "bare_ionisation_energy_eV": 6.95, "bare_electron_affinity_eV": 1.45}, "film": {"formula": "PtGe2", "space_group": "Pnnm", "lattice_lengths_A": [5.759, 6.216, 2.939], "face": "(110)", "cells_in_the_ending": 1, "outer_planes_before_relaxing": "Ge, Ge at 1.1 Å, Pt₂ at 1.9 Å, Ge at 2.8 Å", "on_the_relaxed_bare_face": "each element's outermost atom lies at a depth of 0.0 Å for Ge and 1.3 Å for Pt", "note": "The lattice lengths are the unstrained crystal's, and the bare levels the strained film's.", "bare_work_function_eV": 4.45}, "fit": "3 cells of PtGe₂(110) on 2 of ZrO₂(110), with [001] along [1-11], in 74.3 Å² and 174 atoms; the film is strained by +1.2% and −1.7% in the plane and +0.2% along its normal", "values": {"electron_barrier_eV": 1.64, "hole_barrier_eV": 3.86, "work_of_separation_J_per_m2": 0.94, "shortest_distance_across_A": 1.89, "interface_dipole_eV": 1.35}, "standard_errors": {}, "definitions": {"electron_barrier_eV": "The substrate's conduction edge less the Fermi level.", "hole_barrier_eV": "The Fermi level less the substrate's valence edge.", "work_of_separation_J_per_m2": "The energy to part the interface into two relaxed slabs, with the film still strained.", "shortest_distance_across_A": "The shortest distance between an atom of the substrate and one of the film.", "interface_dipole_eV": "How far joining raises the film's levels against the substrate's, from where a common vacuum level puts them."}, "search": ["the learned potential PET-MAD, with D3's dispersion, relaxed 64 placings of 2 pairs of endings, and has a work of separation of 1.14 J/m² for this one", "ZrO₂ ends, before relaxing and in one cell of its face, in ZrO₃, Zr at 0.4 Å, O at 0.9 Å, O at 1.3 Å", "PtGe₂ ends, before relaxing and in one cell of its face, in Ge, Ge at 1.1 Å, Pt₂ at 1.9 Å, Ge at 2.8 Å"], "other_endings": ["in the same DFT with ZrO₂ ending in O, Zr₂O at 0.6 Å, O₂ at 0.9 Å, ZrO₃ at 2.4 Å, which ranks 0.12 J/m² behind: electron barrier 1.29 eV, hole barrier 4.21 eV, dipole +1.60 eV and work of separation 0.97 J/m², with a bare ionisation energy of 7.06 eV for ZrO₂ and Ge–O nearest across (its joined cell's furthest atom, of Ge, moved 1.45 Å; less sure, for a rearranged joined cell)"], "bonding": "shortest distance across 1.89 Å (Ge–O, the film's atom first); contacts within 1.17 times their covalent radii and 0.7 Å of both atoms' shortest: Ge–O 4.0 per nm² at 1.89–2.07 Å, Ge–Zr 4.0 per nm² at 2.74–2.83 Å, Pt–Zr 1.3 per nm² at 3.18 Å", "structure": {"cell_A": [[5.085, 7.31, 0.0], [-5.085, 7.31, 0.0], [0.0, 0.0, 43.2]], "symbols": "O O O Zr Zr O O Zr Zr O O O O O O Zr Zr O O Zr Zr O O O O O O Zr Zr O O Zr Zr O O O O O O Zr Zr O O Zr Zr O O O O O O Zr Zr O O Zr Zr O O O O O O Zr Zr O O Zr Zr O O O O O O Zr Zr O O Zr Zr O O O O O O Zr Zr O O Zr Zr O O O O O O Zr Zr O O Zr Zr O O O O O O Zr Zr O O Zr Zr O O O Ge Ge Pt Pt Ge Ge Ge Ge Pt Pt Ge Ge Ge Ge Pt Pt Ge Ge Ge Ge Pt Pt Ge Ge Ge Ge Pt Pt Ge Ge Ge Ge Pt Pt Ge Ge Ge Ge Pt Pt Ge Ge Ge Ge Pt Pt Ge Ge Ge Ge Pt Pt Ge Ge", "substrate_atoms": 120, "positions_from_the_learned_potential_A": [[1.22, 3.36, 6.75], [-1.64, 7.77, 6.78], [-1.23, 10.57, 6.96], [0.04, 4.95, 7.2], [-0.07, 1.58, 7.23], [0.86, 6.87, 7.29], [3.31, 5.37, 8.11], [-2.53, 10.69, 8.54], [2.57, 7.21, 8.55], [-3.81, 9.0, 8.86], [0.77, 4.56, 8.97], [-1.24, 8.93, 8.98], [1.26, 6.86, 10.35], [-1.82, 11.28, 10.4], [3.81, 6.76, 10.52], [0.03, 1.26, 10.67], [-0.02, 5.09, 10.81], [0.71, 3.1, 11.27], [-1.83, 8.9, 11.72], [2.55, 6.93, 12.23], [-2.53, 10.71, 12.36], [1.27, 5.25, 12.48], [-4.38, 8.01, 12.58], [-1.27, 12.42, 12.61], [1.27, 3.08, 14.03], [-1.83, 7.49, 14.06], [-1.27, 10.25, 14.16], [0.01, 4.8, 14.28], [0.01, 1.26, 14.41], [0.71, 6.6, 14.92], [3.25, 5.1, 15.37], [-2.53, 10.44, 15.88], [2.55, 6.9, 16.01], [-3.81, 8.76, 16.14], [0.71, 4.2, 16.23], [-1.27, 8.62, 16.26], [1.27, 6.58, 17.68], [-1.83, 11.0, 17.71], [3.81, 6.45, 17.81], [0.01, 0.99, 17.93], [0.01, 4.77, 18.06], [0.71, 2.8, 18.57], [-1.79, 8.6, 19.07], [2.55, 6.61, 19.47], [-2.55, 10.41, 19.63], [1.25, 4.97, 19.79], [-4.3, 7.75, 19.9], [-1.28, 12.1, 19.93], [1.28, 2.86, 21.33], [3.38, 7.09, 21.28], [-1.31, 9.96, 21.48], [-0.06, 4.47, 21.6], [0.02, 1.0, 21.69], [0.65, 6.25, 22.24], [3.24, 4.76, 22.76], [-2.57, 10.13, 23.2], [2.45, 6.66, 23.05], [-3.69, 8.42, 23.17], [0.53, 3.61, 23.55], [-1.22, 8.51, 23.71], [1.22, 10.67, 6.75], [3.44, 7.77, 6.78], [-1.23, 3.26, 6.96], [0.04, 12.26, 7.2], [-0.07, 8.89, 7.23], [-4.23, 6.87, 7.29], [-1.77, 5.37, 8.11], [2.55, 10.69, 8.54], [-2.52, 7.21, 8.55], [1.28, 9.0, 8.86], [0.77, 11.87, 8.97], [3.85, 8.93, 8.98], [-3.82, 6.86, 10.35], [-1.82, 3.97, 10.4], [-1.27, 6.76, 10.52], [0.03, 8.57, 10.67], [-0.02, 12.4, 10.81], [0.71, 10.41, 11.27], [3.25, 8.9, 11.72], [-2.53, 6.93, 12.23], [2.55, 10.71, 12.36], [1.27, 12.56, 12.48], [0.71, 8.01, 12.58], [-1.27, 5.11, 12.61], [1.27, 10.39, 14.03], [3.25, 7.49, 14.06], [-1.27, 2.94, 14.16], [0.01, 12.11, 14.28], [0.01, 8.57, 14.41], [-4.38, 6.6, 14.92], [-1.83, 5.1, 15.37], [2.55, 10.44, 15.88], [-2.53, 6.9, 16.01], [1.27, 8.76, 16.14], [0.71, 11.51, 16.23], [3.81, 8.62, 16.26], [-3.81, 6.58, 17.68], [-1.83, 3.69, 17.71], [-1.27, 6.45, 17.81], [0.01, 8.3, 17.93], [0.01, 12.08, 18.06], [0.71, 10.11, 18.57], [3.28, 8.61, 19.04], [-2.54, 6.62, 19.5], [2.52, 10.4, 19.63], [1.25, 12.29, 19.78], [0.79, 7.77, 19.92], [-1.3, 4.81, 19.94], [1.25, 10.22, 21.37], [-1.76, 7.16, 21.39], [-1.31, 2.62, 21.45], [-0.05, 11.83, 21.61], [-0.01, 8.34, 21.69], [0.72, 13.58, 22.25], [-1.81, 4.79, 22.81], [2.54, 10.14, 23.2], [-2.59, 6.67, 23.18], [1.37, 8.45, 23.15], [0.81, 11.23, 23.69], [3.82, 8.29, 23.53], [-2.18, 4.53, 36.45], [0.3, 0.91, 35.72], [-4.08, 5.91, 35.05], [-1.59, 2.3, 35.05], [1.61, 10.98, 34.07], [-0.19, 3.14, 33.13], [-3.29, 9.02, 32.79], [1.71, 10.91, 31.62], [-1.02, 3.76, 30.84], [-0.17, 12.28, 30.84], [-0.36, 1.47, 30.1], [-3.85, 5.79, 28.86], [-1.91, 4.28, 28.51], [-0.27, 1.41, 27.67], [-3.13, 8.99, 26.63], [2.98, 10.06, 26.31], [0.93, 11.44, 25.55], [0.16, 3.2, 25.33], [1.21, 9.41, 36.45], [3.69, 5.78, 35.72], [-0.69, 10.78, 35.05], [1.8, 7.18, 35.05], [-0.08, 8.54, 34.07], [3.2, 8.01, 33.13], [0.1, 13.89, 32.79], [0.01, 8.47, 31.62], [2.37, 8.63, 30.84], [-1.87, 9.85, 30.84], [3.03, 6.34, 30.12], [-0.45, 10.67, 28.83], [1.6, 9.31, 28.48], [3.13, 6.21, 27.7], [0.3, 13.8, 26.63], [1.24, 7.64, 26.63], [-0.77, 8.83, 25.63], [3.61, 7.84, 25.39], [-0.48, 6.97, 36.45], [1.99, 3.35, 35.72], [-2.38, 8.34, 35.05], [0.1, 4.74, 35.05], [-1.78, 6.1, 34.07], [1.5, 5.57, 33.13], [-1.59, 11.46, 32.79], [-1.68, 6.03, 31.62], [0.68, 6.19, 30.84], [-3.56, 7.41, 30.84], [1.34, 3.91, 30.16], [-2.18, 8.27, 28.85], [-0.16, 6.87, 28.57], [1.48, 3.86, 27.75], [-1.37, 11.27, 26.54], [-0.43, 5.21, 26.77], [-2.37, 6.51, 25.96], [1.86, 5.44, 25.46]], "relaxed_positions_A": [[1.22, 3.36, 6.75], [-1.64, 7.77, 6.78], [-1.23, 10.57, 6.96], [0.04, 4.95, 7.2], [-0.07, 1.58, 7.23], [0.86, 6.87, 7.29], [3.31, 5.37, 8.11], [-2.53, 10.69, 8.54], [2.57, 7.21, 8.55], [-3.81, 9.0, 8.86], [0.77, 4.56, 8.97], [-1.24, 8.93, 8.98], [1.26, 6.86, 10.35], [-1.82, 11.28, 10.4], [3.81, 6.76, 10.52], [0.03, 1.26, 10.67], [-0.02, 5.09, 10.81], [0.71, 3.1, 11.27], [-1.83, 8.9, 11.72], [2.55, 6.93, 12.23], [-2.53, 10.71, 12.36], [1.27, 5.25, 12.48], [-4.38, 8.01, 12.58], [-1.27, 12.42, 12.61], [1.27, 3.08, 14.03], [-1.83, 7.49, 14.06], [-1.27, 10.25, 14.16], [0.01, 4.8, 14.28], [0.01, 1.26, 14.41], [0.71, 6.6, 14.92], [3.25, 5.1, 15.37], [-2.53, 10.44, 15.88], [2.55, 6.9, 16.01], [-3.81, 8.76, 16.14], [0.71, 4.2, 16.23], [-1.27, 8.62, 16.26], [1.27, 6.58, 17.68], [-1.83, 11.0, 17.71], [3.81, 6.45, 17.81], [0.01, 0.99, 17.93], [0.01, 4.77, 18.06], [0.71, 2.8, 18.57], [-1.8, 8.6, 19.05], [2.54, 6.62, 19.5], [-2.54, 10.41, 19.66], [1.26, 4.97, 19.76], [-4.31, 7.75, 19.89], [-1.27, 12.08, 19.93], [1.27, 2.88, 21.34], [3.37, 7.08, 21.29], [-1.31, 9.93, 21.48], [-0.06, 4.5, 21.63], [-0.0, 1.01, 21.7], [0.7, 6.24, 22.26], [3.26, 4.75, 22.78], [-2.59, 10.12, 23.19], [2.53, 6.68, 23.12], [-3.7, 8.41, 23.16], [0.55, 3.62, 23.57], [-1.27, 8.46, 23.71], [1.22, 10.67, 6.75], [3.44, 7.77, 6.78], [-1.23, 3.26, 6.96], [0.04, 12.26, 7.2], [-0.07, 8.89, 7.23], [-4.23, 6.87, 7.29], [-1.77, 5.37, 8.11], [2.55, 10.69, 8.54], [-2.52, 7.21, 8.55], [1.28, 9.0, 8.86], [0.77, 11.87, 8.97], [3.85, 8.93, 8.98], [-3.82, 6.86, 10.35], [-1.82, 3.97, 10.4], [-1.27, 6.76, 10.52], [0.03, 8.57, 10.67], [-0.02, 12.4, 10.81], [0.71, 10.41, 11.27], [3.25, 8.9, 11.72], [-2.53, 6.93, 12.23], [2.55, 10.71, 12.36], [1.27, 12.56, 12.48], [0.71, 8.01, 12.58], [-1.27, 5.11, 12.61], [1.27, 10.39, 14.03], [3.25, 7.49, 14.06], [-1.27, 2.94, 14.16], [0.01, 12.11, 14.28], [0.01, 8.57, 14.41], [-4.38, 6.6, 14.92], [-1.83, 5.1, 15.37], [2.55, 10.44, 15.88], [-2.53, 6.9, 16.01], [1.27, 8.76, 16.14], [0.71, 11.51, 16.23], [3.81, 8.62, 16.26], [-3.81, 6.58, 17.68], [-1.83, 3.69, 17.71], [-1.27, 6.45, 17.81], [0.01, 8.3, 17.93], [0.01, 12.08, 18.06], [0.71, 10.11, 18.57], [3.26, 8.61, 19.02], [-2.54, 6.63, 19.52], [2.53, 10.42, 19.65], [1.26, 12.29, 19.76], [0.77, 7.75, 19.91], [-1.28, 4.82, 19.93], [1.25, 10.2, 21.36], [-1.74, 7.13, 21.38], [-1.31, 2.65, 21.39], [-0.05, 11.82, 21.66], [-0.0, 8.31, 21.73], [0.73, 13.57, 22.26], [-1.82, 4.78, 22.83], [2.54, 10.11, 23.17], [-2.58, 6.68, 23.21], [1.36, 8.43, 23.19], [0.76, 11.18, 23.68], [3.83, 8.4, 23.45], [-2.38, 4.46, 36.5], [0.09, 0.84, 35.76], [-4.28, 5.84, 35.1], [-1.8, 2.23, 35.09], [1.41, 10.91, 34.12], [-0.39, 3.07, 33.18], [-3.49, 8.95, 32.84], [1.5, 10.84, 31.66], [-1.22, 3.69, 30.88], [-0.38, 12.22, 30.88], [-0.57, 1.39, 30.1], [-4.04, 5.7, 28.95], [-2.1, 4.19, 28.54], [-0.39, 1.31, 27.65], [-3.23, 9.0, 26.67], [2.84, 9.99, 26.33], [0.78, 11.31, 25.57], [0.07, 3.06, 25.32], [1.01, 9.34, 36.5], [3.48, 5.72, 35.76], [-0.89, 10.71, 35.1], [1.59, 7.11, 35.09], [-0.29, 8.47, 34.12], [3.0, 7.94, 33.18], [-0.1, 13.82, 32.84], [-0.19, 8.4, 31.66], [2.17, 8.56, 30.88], [-2.07, 9.78, 30.88], [2.83, 6.26, 30.16], [-0.66, 10.64, 28.88], [1.41, 9.29, 28.56], [2.9, 6.19, 27.77], [0.08, 13.61, 26.71], [1.03, 7.63, 26.76], [-0.92, 8.78, 25.72], [3.4, 7.7, 25.51], [-0.69, 6.9, 36.5], [1.79, 3.28, 35.76], [-2.59, 8.28, 35.1], [-0.1, 4.67, 35.09], [-1.98, 6.03, 34.12], [1.3, 5.51, 33.18], [-1.8, 11.39, 32.84], [-1.89, 5.97, 31.66], [0.47, 6.12, 30.88], [-3.77, 7.34, 30.88], [1.14, 3.84, 30.16], [-2.37, 8.23, 28.91], [-0.38, 6.78, 28.62], [1.31, 3.84, 27.75], [-1.55, 11.29, 26.57], [-0.64, 5.14, 26.72], [-2.62, 6.5, 26.04], [1.61, 5.47, 25.5]], "largest_force_eV_per_A": 0.061}, "notes_on_the_results": {"warnings": ["The joined cell has rearranged, moving an atom of Ge in PtGe₂ by 1.4 Å, and another search could end elsewhere."]}, "run_times": ["structure search with the learned potential PET-MAD and D3 (174 atoms): 682 s on 16 vCPUs (AMD EPYC).", "r²SCAN+rVV10 potentials and edges of a bulk crystal in our DFT code (12 atoms): 8 s on 16 vCPUs (Intel Xeon).", "HSE06 band edges of a bulk crystal in our DFT code (12 atoms): 8 s on 16 vCPUs (AMD EPYC).", "r²SCAN+rVV10 relaxation of a slab in our DFT code, 5 runs (54 to 174 atoms): 65 to 762 s each on 16 vCPUs (Intel Xeon).", "r²SCAN+rVV10 single point of a slab in our DFT code, 4 runs (54 to 174 atoms): 43 to 588 s each on 16 vCPUs (Intel Xeon).", "r²SCAN+rVV10 single point of a slab in our DFT code (174 atoms): 277 s on 60 vCPUs (AMD EPYC)."]}